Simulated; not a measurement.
{"series": "Adsorption of compounds of Zr on bare MgO(100)", "what_changes": "the ligands", "about": "These values are gathered from the members' own records, and the series may have further members that aren't given here. A pair of members is compared in the methods that have both. The methods disagree on it if two put it in opposite orders, each by more than any stated margin, and it's otherwise too close to tell if one is within that margin. Signs are counted likewise. A percentage is null where the mean size is within the margin. Agreement between methods doesn't show that they're right.", "quantities": [{"quantity": "adsorption energy, in eV", "methods_and_checks": ["Plane-wave PAW DFT, with one adsorbate in a periodic slab's cell. A learned potential proposed the poses, r²SCAN+rVV10 relaxed the best, and the other functionals took its lowest structure, which they relaxed again on metals and left as it was elsewhere, so another form may be lower in them. Each value is for the lowest structure found in which the adsorbate stays whole, counted from the clean slab and the free adsorbate, and is negative for binding. A member that reacted in every start, or in effect in its lowest structure, is missing. Reactions weren't searched for and no barrier was calculated, so a member with no remark on a lower product may be only metastable too. Members can also differ in their cell, as each one's coverage shows, and unlike surfaces in their slab's thickness and in how fully they're ended."], "members": [{"member": "ZrCl4", "note": "0.7 per nm²; Zr bonded to the surface's O at 1.92 Å, with 1 Mg–O bond of the slab opened; its class is unchecked against measurements", "r²SCAN+rVV10": -2.42, "rev-vdW-DF2": -2.01, "RPBE-D3": -2.18, "HSE06-D3": -2.95, "ωB97M-V": -2.56}, {"member": "Zr(NMe2)4", "note": "0.7 per nm²; Zr bonded to the surface's O at 2.27 Å; its class is unchecked against measurements", "r²SCAN+rVV10": -1.94, "rev-vdW-DF2": -1.46, "RPBE-D3": -2.12, "HSE06-D3": -2.4, "ωB97M-V": -2.06}, {"member": "ZrCp(NMe2)3", "note": "0.7 per nm²; Zr bonded to the surface's O at 2.27 Å, with 1 Mg–O bond of the slab opened; its class is unchecked against measurements", "r²SCAN+rVV10": -1.24, "rev-vdW-DF2": -0.83, "RPBE-D3": -1.63, "HSE06-D3": -1.7, "ωB97M-V": -1.36}, {"member": "Zr(NEtMe)4", "note": "0.7 per nm²; Zr bonded to the surface's O at 2.28 Å; its class is unchecked against measurements", "r²SCAN+rVV10": -1.85, "rev-vdW-DF2": -1.34, "RPBE-D3": -2.13, "HSE06-D3": -2.39, "ωB97M-V": -2.01}], "agreement": {"margin": 0.05, "all methods": {"on_each_member's_sign": {"agree": 4, "disagree": 0}, "on_each_pair's_order": {"agree": 4, "disagree": 0, "too_close_to_tell": 2}}, "rev-vdW-DF2 against r²SCAN+rVV10": {"on_each_member's_sign": {"agree": 4, "disagree": 0}, "on_each_pair's_order": {"agree": 6, "disagree": 0}, "mean_difference": 0.453, "mean_absolute_difference_as_percent_of_the_mean_size": 24.3, "mean_absolute_difference_in_changes_between_members_as_percent_of_their_mean_size": 10.2}, "RPBE-D3 against r²SCAN+rVV10": {"on_each_member's_sign": {"agree": 4, "disagree": 0}, "on_each_pair's_order": {"agree": 4, "disagree": 0, "too_close_to_tell": 2}, "mean_difference": -0.153, "mean_absolute_difference_as_percent_of_the_mean_size": 14.6, "mean_absolute_difference_in_changes_between_members_as_percent_of_their_mean_size": 54.8}, "HSE06-D3 against r²SCAN+rVV10": {"on_each_member's_sign": {"agree": 4, "disagree": 0}, "on_each_pair's_order": {"agree": 5, "disagree": 0, "too_close_to_tell": 1}, "mean_difference": -0.498, "mean_absolute_difference_as_percent_of_the_mean_size": 26.7, "mean_absolute_difference_in_changes_between_members_as_percent_of_their_mean_size": 8.5}, "ωB97M-V against r²SCAN+rVV10": {"on_each_member's_sign": {"agree": 4, "disagree": 0}, "on_each_pair's_order": {"agree": 5, "disagree": 0, "too_close_to_tell": 1}, "mean_difference": -0.135, "mean_absolute_difference_as_percent_of_the_mean_size": 7.2, "mean_absolute_difference_in_changes_between_members_as_percent_of_their_mean_size": 3.9}}}]}